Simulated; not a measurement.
{"formula": "Na2HfSi4O11", "space_group": "C2/c", "property": "Bader charges", "method": {"name": "r²SCAN, with Bader's analysis of the density", "program": "our DFT code", "known_error": "In our tests on over 100 crystals, our DFT code's and VASP's mean charges of an element differed by 0.01 e in the median, and by about 0.3 e at most, in perchlorates, where our DFT code's match a calculation with all the electrons."}, "notes": ["Sites are numbered by element in the order of the structure's list, and are given only where an element's atoms differ by 0.05 e or more.", "A Bader charge is not an oxidation state: in a salt it's usually smaller, and in an alloy it also counts how the atoms share the space.", "Our own script averages the atoms' charges, and gives any maximum of the density on a bond between two like atoms of a non-metal or metalloid to those atoms.", "The values leave out spin–orbit coupling.", "The remaining notes are on the crystal's structure and ground state.", "The gap in r²SCAN is typically 20 to 30% too narrow, by our tests."], "values": {"mean_charges_e": {"Na": 0.9, "Hf": 2.83, "Si": 3.34, "O": -1.64}, "charges_of_unlike_sites_e": {"O1": -1.7, "O2": -1.6, "O3": -1.7, "O4": -1.7, "O5": -1.58, "O6": -1.57}, "mean_basin_volumes_Å3": {"Na": 9.4, "Hf": 9.9, "Si": 2.8, "O": 17.6}}, "structure": {"cell": {"a": 11.028, "b": 10.086, "c": 8.575, "beta": 100.38}, "sites": [["Na", "4e", 0, 0.5761, 0.25], ["Na", "4e", 0, 0.8949, 0.25], ["Hf", "4c", 0.25, 0.25, 0], ["Si", "8f", 0.0497, 0.2826, 0.4275], ["Si", "8f", 0.236, 0.0705, 0.3592], ["O", "4e", 0, 0.3407, 0.25], ["O", "8f", 0.0566, 0.2677, 0.9687], ["O", "8f", 0.1152, 0.1401, 0.4142], ["O", "8f", 0.1427, 0.3984, 0.5058], ["O", "8f", 0.212, 0.0859, 0.8525], ["O", "8f", 0.2392, 0.3674, 0.8038]], "relaxed_in": "r²SCAN", "starting_structure": "a guess, made by putting other elements into another crystal's structure, and relaxing or resizing it with learned potentials"}, "ground_state": {"method": "r²SCAN", "program": "our DFT code", "energy_above_hull_meV_per_atom": 0, "magnetic_order": "none"}, "run_times": {"this_property": ["Our DFT code, r²SCAN single point with Bader charges (36 atoms, 100 k-points): 30 s on 16 vCPUs (Intel Xeon)."]}}